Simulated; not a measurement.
{"series": "Pd clusters on bare GaN(10-10)", "what_changes": "the number of atoms", "about": "These values are gathered from the members' own records, and the series may have further members that aren't given here. A pair of members is compared in the methods that have both. The methods disagree on it if two put it in opposite orders, each by more than any stated margin, and it's otherwise too close to tell if one is within that margin. Signs are counted likewise. A percentage is null where the mean size is within the margin. Agreement between methods doesn't show that they're right.", "quantities": [{"quantity": "binding of the last atom, against a lone adatom, in eV", "methods_and_checks": ["Slab DFT in our DFT code, on the lowest flat and heaped clusters that a search with learned potentials and DFT found. Each semilocal method relaxed those, and any hybrid's or VASP's values are single points. A positive binding is a gain. One that breaks or much stretches a bond of the slab counts as reacted, and is used only where no other was found, or where most clusters react. A cluster is heaped if an atom sits on top of others, or stands over 1.2 Å above one and clearly further from the slab, so an upright one counts. Any other is called flat, and can be tilted, puckered or even three-dimensional. Either may be a saddle. This method missed our own marks against measurements. In r²SCAN+rVV10, dimers' binding on metals had a median error of 47% (0.09 eV; always guessing the measured median gives 34%), too strong in 6 of 14, with the right sign in 10 of 11 changes over 0.1 eV. Lone atoms' binding, nearly all on metals, had a median error of 26% (0.53 eV; always guessing the measured median gives 15%), too strong in 21 of 26, with the right sign in 48 of 62 changes over 0.1 eV. Whether the flat cluster of six is the lower gave the observed wetting in 50 of 59 pairs, and wrongly said 'wets' in 9 and 'does not wet' in 0, while guessing that metals alone are wetted gets 50. No nitride, silica or passivated face was among these. The search can miss a form's lowest cluster, and the slab, its mesh or a sheet's cell can be too small. A search of twice the effort from another seed, on 25 random pairs whose surface mostly stays intact, ended over 0.1 eV lower for 8 of 129 structures and as much higher for 1 (by at most 1.2 eV, or 11% of that one's binding against free atoms). It found 6 forms that the first hadn't, and missed 3. With a denser mesh (and a metal one layer thicker) or a wider sheet, the binding per atom of 12 clusters of four against free atoms moved by at most 0.09 eV (2%). Heaped less flat moved by at most 0.11 eV (10% of its mean size), but for one case whose new search missed the lowest heap, by 2.0 eV."], "members": [{"member": "2 atoms", "note": "Its own record lists doubts.", "r²SCAN+rVV10": 0.37, "PBEsol": 0.42, "rev-vdW-DF2": 0.34, "HSE06+D3(BJ)": 0.23}, {"member": "3 atoms", "note": "Its own record lists doubts.", "r²SCAN+rVV10": 0.64, "PBEsol": 0.63, "rev-vdW-DF2": 0.38}, {"member": "4 atoms", "note": "Its own record lists doubts.", "r²SCAN+rVV10": 0.7, "PBEsol": 0.7, "rev-vdW-DF2": 0.67}, {"member": "5 atoms", "note": "Its own record lists doubts.", "r²SCAN+rVV10": 1.04, "PBEsol": 1.29, "rev-vdW-DF2": 0.98}, {"member": "6 atoms", "note": "Its own record lists doubts.", "r²SCAN+rVV10": 0.8, "PBEsol": 0.89, "rev-vdW-DF2": 0.79}], "agreement": {"margin": 0.05, "all methods": {"on_each_member's_sign": {"agree": 5, "disagree": 0}, "on_each_pair's_order": {"agree": 9, "disagree": 0, "too_close_to_tell": 1}}, "PBEsol against r²SCAN+rVV10": {"on_each_member's_sign": {"agree": 5, "disagree": 0}, "on_each_pair's_order": {"agree": 10, "disagree": 0}, "mean_difference": 0.076, "mean_absolute_difference_as_percent_of_the_mean_size": 11.3, "mean_absolute_difference_in_changes_between_members_as_percent_of_their_mean_size": 40.7}, "rev-vdW-DF2 against r²SCAN+rVV10": {"on_each_member's_sign": {"agree": 5, "disagree": 0}, "on_each_pair's_order": {"agree": 9, "disagree": 0, "too_close_to_tell": 1}, "mean_difference": -0.078, "mean_absolute_difference_as_percent_of_the_mean_size": 11.0, "mean_absolute_difference_in_changes_between_members_as_percent_of_their_mean_size": 35.3}}}, {"quantity": "energy per atom over the bulk metal, in eV", "methods_and_checks": ["Slab DFT in our DFT code, on the lowest flat and heaped clusters that a search with learned potentials and DFT found. Each semilocal method relaxed those, and any hybrid's or VASP's values are single points. A positive binding is a gain. One that breaks or much stretches a bond of the slab counts as reacted, and is used only where no other was found, or where most clusters react. A cluster is heaped if an atom sits on top of others, or stands over 1.2 Å above one and clearly further from the slab, so an upright one counts. Any other is called flat, and can be tilted, puckered or even three-dimensional. Either may be a saddle. This method missed our own marks against measurements. In r²SCAN+rVV10, dimers' binding on metals had a median error of 47% (0.09 eV; always guessing the measured median gives 34%), too strong in 6 of 14, with the right sign in 10 of 11 changes over 0.1 eV. Lone atoms' binding, nearly all on metals, had a median error of 26% (0.53 eV; always guessing the measured median gives 15%), too strong in 21 of 26, with the right sign in 48 of 62 changes over 0.1 eV. Whether the flat cluster of six is the lower gave the observed wetting in 50 of 59 pairs, and wrongly said 'wets' in 9 and 'does not wet' in 0, while guessing that metals alone are wetted gets 50. No nitride, silica or passivated face was among these. The search can miss a form's lowest cluster, and the slab, its mesh or a sheet's cell can be too small. A search of twice the effort from another seed, on 25 random pairs whose surface mostly stays intact, ended over 0.1 eV lower for 8 of 129 structures and as much higher for 1 (by at most 1.2 eV, or 11% of that one's binding against free atoms). It found 6 forms that the first hadn't, and missed 3. With a denser mesh (and a metal one layer thicker) or a wider sheet, the binding per atom of 12 clusters of four against free atoms moved by at most 0.09 eV (2%). Heaped less flat moved by at most 0.11 eV (10% of its mean size), but for one case whose new search missed the lowest heap, by 2.0 eV."], "members": [{"member": "2 atoms", "note": "Its own record lists doubts.", "r²SCAN+rVV10": 1.3, "PBEsol": 1.35, "rev-vdW-DF2": 1.14}, {"member": "3 atoms", "note": "Its own record lists doubts.", "r²SCAN+rVV10": 1.15, "PBEsol": 1.22, "rev-vdW-DF2": 1.07}, {"member": "4 atoms", "note": "Its own record lists doubts.", "r²SCAN+rVV10": 1.06, "PBEsol": 1.13, "rev-vdW-DF2": 0.96}, {"member": "5 atoms", "note": "Its own record lists doubts.", "r²SCAN+rVV10": 0.94, "PBEsol": 0.96, "rev-vdW-DF2": 0.84}, {"member": "6 atoms", "note": "Its own record lists doubts.", "r²SCAN+rVV10": 0.9, "PBEsol": 0.91, "rev-vdW-DF2": 0.79}], "agreement": {"margin": 0.04, "all methods": {"on_each_member's_sign": {"agree": 5, "disagree": 0}, "on_each_pair's_order": {"agree": 9, "disagree": 0, "too_close_to_tell": 1}}, "PBEsol against r²SCAN+rVV10": {"on_each_member's_sign": {"agree": 5, "disagree": 0}, "on_each_pair's_order": {"agree": 9, "disagree": 0, "too_close_to_tell": 1}, "mean_difference": 0.044, "mean_absolute_difference_as_percent_of_the_mean_size": 4.1, "mean_absolute_difference_in_changes_between_members_as_percent_of_their_mean_size": 16.8}, "rev-vdW-DF2 against r²SCAN+rVV10": {"on_each_member's_sign": {"agree": 5, "disagree": 0}, "on_each_pair's_order": {"agree": 9, "disagree": 0, "too_close_to_tell": 1}, "mean_difference": -0.11, "mean_absolute_difference_as_percent_of_the_mean_size": 10.3, "mean_absolute_difference_in_changes_between_members_as_percent_of_their_mean_size": 16.8}}}, {"quantity": "heaped less flat, for the whole cluster (positive if flat is lower), in eV", "methods_and_checks": ["Slab DFT in our DFT code, on the lowest flat and heaped clusters that a search with learned potentials and DFT found. Each semilocal method relaxed those, and any hybrid's or VASP's values are single points. A positive binding is a gain. One that breaks or much stretches a bond of the slab counts as reacted, and is used only where no other was found, or where most clusters react. A cluster is heaped if an atom sits on top of others, or stands over 1.2 Å above one and clearly further from the slab, so an upright one counts. Any other is called flat, and can be tilted, puckered or even three-dimensional. Either may be a saddle. This method missed our own marks against measurements. In r²SCAN+rVV10, dimers' binding on metals had a median error of 47% (0.09 eV; always guessing the measured median gives 34%), too strong in 6 of 14, with the right sign in 10 of 11 changes over 0.1 eV. Lone atoms' binding, nearly all on metals, had a median error of 26% (0.53 eV; always guessing the measured median gives 15%), too strong in 21 of 26, with the right sign in 48 of 62 changes over 0.1 eV. Whether the flat cluster of six is the lower gave the observed wetting in 50 of 59 pairs, and wrongly said 'wets' in 9 and 'does not wet' in 0, while guessing that metals alone are wetted gets 50. No nitride, silica or passivated face was among these. The search can miss a form's lowest cluster, and the slab, its mesh or a sheet's cell can be too small. A search of twice the effort from another seed, on 25 random pairs whose surface mostly stays intact, ended over 0.1 eV lower for 8 of 129 structures and as much higher for 1 (by at most 1.2 eV, or 11% of that one's binding against free atoms). It found 6 forms that the first hadn't, and missed 3. With a denser mesh (and a metal one layer thicker) or a wider sheet, the binding per atom of 12 clusters of four against free atoms moved by at most 0.09 eV (2%). Heaped less flat moved by at most 0.11 eV (10% of its mean size), but for one case whose new search missed the lowest heap, by 2.0 eV."], "members": [{"member": "3 atoms", "note": "Its own record lists doubts.", "r²SCAN+rVV10": 1.26, "PBEsol": 1.21, "rev-vdW-DF2": 1.16}, {"member": "4 atoms", "note": "Its own record lists doubts.", "r²SCAN+rVV10": 0.21, "PBEsol": 0.08, "rev-vdW-DF2": 0.25, "HSE06+D3(BJ)": 0.36}, {"member": "5 atoms", "note": "Its own record lists doubts.", "r²SCAN+rVV10": -0.02, "PBEsol": -0.17, "rev-vdW-DF2": 0.06}, {"member": "6 atoms", "note": "Its own record lists doubts.", "r²SCAN+rVV10": 0.12, "PBEsol": 0.07, "rev-vdW-DF2": 0.14, "HSE06+D3(BJ)": 0.13}], "agreement": {"margin": 0.05, "all methods": {"on_each_member's_sign": {"agree": 3, "disagree": 1}, "on_each_pair's_order": {"agree": 5, "disagree": 0, "too_close_to_tell": 1}}, "PBEsol against r²SCAN+rVV10": {"on_each_member's_sign": {"agree": 3, "disagree": 0, "too_close_to_tell": 1}, "on_each_pair's_order": {"agree": 5, "disagree": 0, "too_close_to_tell": 1}, "mean_difference": -0.095, "mean_absolute_difference_as_percent_of_the_mean_size": 23.6, "mean_absolute_difference_in_changes_between_members_as_percent_of_their_mean_size": 9.7}, "rev-vdW-DF2 against r²SCAN+rVV10": {"on_each_member's_sign": {"agree": 3, "disagree": 0, "too_close_to_tell": 1}, "on_each_pair's_order": {"agree": 6, "disagree": 0}, "mean_difference": 0.01, "mean_absolute_difference_as_percent_of_the_mean_size": 14.9, "mean_absolute_difference_in_changes_between_members_as_percent_of_their_mean_size": 14.2}, "HSE06+D3(BJ) against r²SCAN+rVV10": {"on_each_member's_sign": {"agree": 2, "disagree": 0}, "on_each_pair's_order": {"agree": 1, "disagree": 0}, "mean_difference": 0.08, "mean_absolute_difference_as_percent_of_the_mean_size": 48.5, "mean_absolute_difference_in_changes_between_members_as_percent_of_their_mean_size": 155.6}}}]}